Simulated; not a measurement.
{"formula": "CmPO4", "space_group": "P2_1/c", "property": "magnetic ground state among collinear orders", "method": {"name": "r²SCAN", "program": "dft", "known_error": "On compounds of Ce, Yb and the actinides in our tests, it told rightly whether a magnet has a net moment or is an antiferromagnet in 29 of 41, and gave moments to 30 of 43 that have no magnetic order."}, "notes": ["The moments are spins alone, and a site's is that within a sphere whose radius is about 0.4 of its atom's shortest bond.", "The values with spin–orbit coupling rest on a further run, with no atom moved and the spins started along c. All the others leave it out.", "Nearly all the compounds of Cm from which the hull is built are copies of like elements' compounds, so a missing competing phase is likelier than usual.", "The gap in r²SCAN is typically 20 to 30% too narrow, by our tests.", "With spin–orbit coupling a gap in r²SCAN is usually too narrow, so it needn't be nearer the real one than the gap without."], "caution": "Some of these results are doubtful; see the notes after them.", "structure": {"cell": {"a": 6.405, "b": 6.959, "c": 8.119, "beta": 126.15}, "sites": [["Cm", "4e", 0.1846, 0.156, 0.2826], ["P", "4e", 0.3102, 0.6613, 0.1976], ["O", "4e", 0.1201, 0.6667, 0.6183], ["O", "4e", 0.189, 0.5042, 0.2498], ["O", "4e", 0.3391, 0.6022, 0.029], ["O", "4e", 0.4122, 0.2105, 0.1229]], "relaxed_in": "r²SCAN", "starting_structure": "a guess, made by putting other elements into another crystal's structure, with its cell estimated from like compounds, by learned potentials and a fit to DFT's volumes"}, "values": {"magnetic_order": "antiferromagnetic", "kind_of_order_is_decided_in_this_method": true, "net_moment_μB_per_formula_unit": 0.0, "site_moments_μB": {"Cm": [6.52, -6.52]}, "with_spin_orbit": {"sizes_of_spin_moments_μB": {"Cm": 6.34}}, "without_it_on_the_same_k_points": {"sizes_of_spin_moments_μB": {"Cm": 6.52}}, "list_of_orders": [{"order": "the ground state's order (spins opposed in all of the Cm–Cm pairs at 4.06 Å, all at 4.08 Å, all at 4.26 Å and none at 4.31 Å)", "energy_meV_per_magnetic_atom": -2.4}, {"order": "spins opposed in all of the Cm–Cm pairs at 4.06 Å, all at 4.08 Å, none at 4.26 Å and all at 4.31 Å", "energy_meV_per_magnetic_atom": -2.2}, {"order": "spins opposed in all of the Cm–Cm pairs at 4.06 Å, none at 4.08 Å, all at 4.26 Å and none at 4.31 Å", "energy_meV_per_magnetic_atom": -2.1}, {"order": "spins opposed in all of the Cm–Cm pairs at 4.06 Å, none at 4.08 Å, none at 4.26 Å and all at 4.31 Å", "energy_meV_per_magnetic_atom": -1.7}, {"order": "parallel spins", "energy_meV_per_magnetic_atom": 0}]}, "ground_state": {"method": "r²SCAN", "program": "dft", "energy_above_hull_meV_per_atom": 0}, "notes_on_the_results": {"notes": ["By their coarse meshes of k-points, the list's energies can be several meV off.", "Spins are opposed in all of the Cm–Cm pairs at 4.06 Å and in all at 4.08 Å. The spins form (102) layers 1.1 Å apart, two up and two down.", "This is the lowest state found from 13 collinear starts. The list's distances and energies, per Cm, are from rougher runs with fewer k-points, on the structure relaxed from parallel spins. With the full k-points, and relaxed only where that promised a gain, this state lies 2.4 meV per Cm below parallel spins. Relaxing this order promised next to no gain, so its structure is the one to which the parallel start relaxed. The list leaves out further states, from −1.6 up.", "The ground state's band edges weren't searched for again with spin–orbit coupling, so its gap with that may be too wide."]}}